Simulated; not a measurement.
{"formula": "SrSnSe3", "space_group": "Pnma", "property": "Bader charges", "method": {"name": "r²SCAN+rVV10, with Bader's analysis of the density", "program": "our DFT code", "known_error": "In our tests on over 100 crystals, our DFT code's and VASP's mean charges of an element differed by 0.01 e in the median, and by about 0.3 e at most, in perchlorates, where our DFT code's match a calculation with all the electrons."}, "notes": ["Sites are numbered by element in the order of the structure's list, and are given only where an element's atoms differ by 0.05 e or more.", "A Bader charge is not an oxidation state: in a salt it's usually smaller, and in an alloy it also counts how the atoms share the space.", "Our own script averages the atoms' charges, and gives any maximum of the density on a bond between two like atoms of a non-metal or metalloid to those atoms.", "The values leave out spin–orbit coupling."], "caution": "The crystal's structure or ground state is in some doubt; see the notes after the results.", "values": {"mean_charges_e": {"Sr": 1.52, "Sn": 1.35, "Se": -0.96}, "charges_of_unlike_sites_e": {"Se1": -1.11, "Se2": -0.91, "Se3": -0.85}, "mean_basin_volumes_Å3": {"Sr": 19.2, "Sn": 17.2, "Se": 30.9}}, "structure": {"cell": {"a": 8.562, "b": 4.06, "c": 14.845}, "sites": [["Sr", "4c", 0.0824, 0.25, 0.1768], ["Sn", "4c", 0.3275, 0.25, 0.9397], ["Se", "4c", 0.1958, 0.25, 0.7816], ["Se", "4c", 0.3545, 0.25, 0.503], ["Se", "4c", 0.4697, 0.25, 0.1075]], "relaxed_in": "r²SCAN+rVV10", "starting_structure": "a guess, made by putting other elements into another crystal's structure, and relaxing or resizing it with learned potentials"}, "ground_state": {"method": "r²SCAN+rVV10", "program": "our DFT code", "energy_above_hull_meV_per_atom": 2, "magnetic_order": "none"}, "notes_on_the_results": {"notes": ["The remaining notes are on the crystal's structure and ground state.", "In r²SCAN+rVV10, a gap as narrow as this crystal's is often half the real one, or less."]}, "run_times": {"this_property": ["Our DFT code, r²SCAN+rVV10 single point with Bader charges (20 atoms, 84 k-points): 20 s on 16 vCPUs (AMD EPYC)."]}}